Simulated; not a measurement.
{"formula": "Zr2VMn3", "space_group": "P6_3/mmc", "property": "magnetic ordering temperature, exchange couplings and magnons", "method": {"name": "r²SCAN linear response, with a classical Monte Carlo", "program": "The DFT code and UppASD 6.0.2"}, "notes": ["The spins are turned slightly, with all the electrons free to relax, and the energy is mapped on E = −Σ J e·e over pairs of unit vectors, so a positive J favours parallel spins.", "The model leaves out anisotropy, which can hold a collinear order against a small gain.", "The Curie–Weiss temperature is much rougher than an ordering temperature, and can have the wrong sign where couplings compete.", "A coupling's neighbours are the number of such pairs that an atom of its first site has, on average.", "The remaining notes are on the crystal's structure and ground state.", "r²SCAN can give a metal moments that are too large, or that the real one lacks, and can choose the wrong order."], "caution": "Some of these results are doubtful; see the notes after them.", "structure": {"cell": {"a": 5.338, "c": 8.052}, "sites": [["Zr", "4f", "1/3", "2/3", 0.0617], ["V", "2a", 0, 0, 0], ["Mn", "6h", 0.8306, 0.6612, 0.25]], "relaxed_in": "r²SCAN", "starting_structure": "a guess, made by putting other elements into another crystal's structure, and relaxing or resizing it with learned potentials"}, "values": {"curie_temperature_K": null, "mean_field_temperature_K": null, "curie_weiss_temperature_K": -1660, "model_keeps_the_order": false, "magnon_bandwidth_meV": null, "mean_spins_with_what_they_induce_μB": {"V": 2.0, "Mn": 2.02}, "chief_couplings": [{"pair": "V–Mn", "distance_Å": 2.55, "neighbours": 6, "spins": "opposed", "J_meV": -158.8}, {"pair": "V–Mn", "distance_Å": 4.53, "neighbours": 12, "spins": "opposed", "J_meV": 6.9}, {"pair": "Mn–Mn", "distance_Å": 2.63, "neighbours": 2, "spins": "parallel", "J_meV": -14.4}, {"pair": "Mn–Mn", "distance_Å": 2.71, "neighbours": 2, "spins": "parallel", "J_meV": -55.1}, {"pair": "Mn–Mn", "distance_Å": 4.62, "neighbours": 4, "spins": "parallel", "J_meV": 15.6}, {"pair": "Mn–Mn", "distance_Å": 5.34, "neighbours": 2, "spins": "parallel", "J_meV": -7.7}, {"pair": "Mn–Mn", "distance_Å": 5.34, "neighbours": 4, "spins": "parallel", "J_meV": 7.2}, {"pair": "V–V", "distance_Å": 4.03, "neighbours": 2, "spins": "parallel", "J_meV": -14.8}, {"pair": "V–V", "distance_Å": 5.34, "neighbours": 6, "spins": "parallel", "J_meV": 11.9}]}, "ground_state": {"method": "r²SCAN", "program": "dft", "energy_above_hull_meV_per_atom": 5, "magnetic_order": "ferrimagnetic", "kind_of_order_is_decided_in_this_method": false}, "notes_on_the_results": {"notes": ["In this calculation it is a metal. The moment on Zr (1.06 μB) counts as induced, and not as a spin. Induced moments are by Hirshfeld's partitioning.", "All of one atom's couplings add up to: V +761, Mn +275 meV. In such a sum each counts as positive where it favours this order. The model fades them out between 12 and 24 Å, and each sum is of the faded ones, though the chief couplings are given whole. In the model, parallel spins lie 414 meV per spin above this order, with the structure held.", "Cooled in UppASD, the model ends in a spiral or canted state, 13 meV per spin below this order. That gain is 6.2% of the cooled state's energy. In that state the V–Mn pairs at 4.53 Å that are opposed in this order have a mean cosine of +0.50, and the Mn–Mn pairs at 4.62 Å that are parallel in this order have a mean cosine of −0.50.", "In a classical Monte Carlo (UppASD) the cooled state orders at 865 K, against 2060 K in mean field. Since that state isn't the collinear order that was calculated, neither of its temperatures is given as a value. Couplings from small turns may not hold so far from the calculated order, so they suggest only that turning some spins would lower it. In a ferrimagnet the Curie–Weiss temperature describes only the susceptibility far above the transition, and says little about the transition itself.", "The response is on a k-mesh of 486 points, with a smearing of 0.1 eV.", "A metal's distant couplings converge slowly. In our test on 142 metals of up to 16 atoms, by the force theorem, a k-mesh 1.5 times as fine, with the couplings faded out by 36 Å, changed the mean-field temperature by a median 1%. It changed those stiffnesses and magnon speeds that we would give as values by a median 3%, and one in ten by over 14%, and it reversed the order's stability against small turns in 9 of the metals.", "The remaining notes are on the crystal's structure and ground state.", "The magnetic order is undecided, since the lowest states are too close to rank with confidence."]}, "run_times": {"this_property": ["r²SCAN single point (12 atoms, 100 k-points, spin-polarised, light settings): 10 s on 4 vCPUs (AMD EPYC).", "r²SCAN single point with exchange couplings (12 atoms, 486 k-points, spin-polarised): 19 min on 8 vCPUs (Intel Xeon).", "UppASD, classical Heisenberg Monte Carlo temperature scan with the model's ground state (8 spins and 9,220 couplings per cell, supercells of some thousands of spins): 11 min on 4 vCPUs (AMD EPYC).", "Together these used 3.3 vCPU-hours."]}}